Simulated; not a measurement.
{"material": "F-43m NbFeSb(110) on Pnma PbBi₂S₄(001)", "family": "junctions of semiconductors and insulators", "design": {"substrate": "PbBi2S4", "film": "NbFeSb", "fit": 1}, "method": "One abrupt interface between two stoichiometric slabs in vacuum, at 0 K, with the film strained to the substrate. Indices are on the axes of each space group's standard setting. Each crystal was relaxed beforehand in r²SCAN+rVV10 in VASP. The learned potential PET-MAD ranked its faces and endings, and with D3 chose the arrangement, and but for magnetic metals and some other magnets set the film's thinning and inner displacements and each slab's far face, which DFT holds as they are. r²SCAN+rVV10 in our DFT code (PAW, 480 eV, dipole correction) relaxed up to 6 Å on each side of the interface, and the same atoms of each slab alone, for up to three pairs of endings. The values are those of the pair with the highest work of separation less the cost of its two cuts, which is the potential's less what the bare slabs gain in DFT. Band edges are those of the unstrained bulk crystals in HSE06, plus any spin–orbit shift, lined up by the atoms' potentials in each slab's middle, and followed to the interface along any field there. The spin–orbit shifts of PbBi₂S₄ are HSE06's own, on that build. They're how far the whole zone's edges move, against the mean potential, when the coupling is turned on. The spin–orbit shifts of NbFeSb are from r²SCAN in VASP.", "check_against_measurements": {"summary": "The valence offsets were compared with published measurements on 103 pairs, whatever face was measured, and the conduction offsets on 40, many of them derived from measured gaps. They were 0.91 and 0.93 eV off (root mean square). Half of the valence offsets were within 0.38 eV, but 19 missed by over 1 eV, and the worst by 3.9 eV. Sorted afterwards, those with a face that is said to be made neutral by a partly filled plane, or with a warning of a field, did no better than predicting no change, and those with a gap of over 6 eV were about 1.2 eV off. The work and the dipole are unchecked. About a fifth of the library was added after this comparison: most of its magnets, ordered alloys and semimetals, every crystal of over 24 atoms, and those with Pr, Nd or a noble gas.", "properties": {"valence offset": {"bar": "missed, with a mean error in a change of 0.92 eV, against a bar of 0.35 and 1.76 for predicting no change", "least_change_taken_as_resolved": "0.95 eV"}, "conduction offset": {"bar": "missed, with a mean error in a change of 0.70 eV, against a bar of 0.35 and 1.42 for predicting no change", "least_change_taken_as_resolved": "0.95 eV"}}}, "known_limit": "Our DFT code often warns that a k-mesh, which is shifted off Γ, lacks the crystal's symmetry. For 107 bulk crystals with that warning, the HSE06 gaps were within 0.1 eV of VASP's. Its effect on the slabs is untested.", "warnings": ["Only those faces of PbBi₂S₄ that have small cells were tried, so it may have one of lower energy.", "Nothing tests how far the two crystals would react in time, or whether this interface could be grown. Other faces, endings or oxygen contents can give very different values."], "caution": "Some of these results are doubtful; see the notes after them.", "substrate": {"formula": "PbBi2S4", "space_group": "Pnma", "lattice_lengths_A": [11.753, 4.082, 14.526], "face": "(001)", "cells_in_the_ending": 1, "outer_planes_before_relaxing": "S₂, Pb at 0.9 Å, Bi₂S at 1.7 Å, S at 2.9 Å", "on_the_relaxed_bare_face": "each element's outermost atom lies at a depth of 0.0 Å for S, 1.2 Å for Pb and 1.4 Å for Bi", "hse06_gap_eV": 1.12, "r2scan_rvv10_gap_without_spin_orbit_coupling_eV": 1.34, "spin_orbit_coupling_included": true, "bare_ionisation_energy_eV": 6.28, "bare_electron_affinity_eV": 5.16}, "film": {"formula": "NbFeSb", "space_group": "F-43m", "lattice_lengths_A": [5.91, 5.91, 5.91], "face": "(110)", "cells_in_the_ending": 1, "outer_planes_before_relaxing": "NbFeSb, NbFeSb at 2.1 Å", "on_the_relaxed_bare_face": "each element's outermost atom lies at a depth of 0.0 Å for Sb, 0.3 Å for Nb and 0.3 Å for Fe", "note": "The lattice lengths are the unstrained crystal's, and the bare levels the strained film's.", "hse06_gap_eV": 1.26, "r2scan_rvv10_gap_without_spin_orbit_coupling_eV": 0.75, "spin_orbit_coupling_included": true, "bare_ionisation_energy_eV": 4.71, "bare_electron_affinity_eV": 3.45}, "fit": "2 cells of NbFeSb(110) on 1 of PbBi₂S₄(001), with [1-10] along [010], in 48.0 Å² and 122 atoms; the film is strained by −0.6% and −2.3% in the plane and +1.5% along its normal", "values": {"valence_offset_eV": 0.7, "conduction_offset_eV": 0.83, "work_of_separation_J_per_m2": 2.03, "shortest_distance_across_A": 2.21, "interface_dipole_eV": -0.88, "alignment": "staggered (type II), with the lower conduction edge in PbBi₂S₄ and the higher valence edge in NbFeSb"}, "standard_errors": {}, "definitions": {"valence_offset_eV": "The film's valence edge less the substrate's.", "conduction_offset_eV": "The film's conduction edge less the substrate's.", "work_of_separation_J_per_m2": "The energy to part the interface into two relaxed slabs, with the film still strained.", "shortest_distance_across_A": "The shortest distance between an atom of the substrate and one of the film.", "interface_dipole_eV": "How far joining raises the film's levels against the substrate's, from where a common vacuum level puts them."}, "search": ["the learned potential PET-MAD, with D3's dispersion, relaxed 32 placings, and has a work of separation of 1.99 J/m² for this one", "PbBi₂S₄ ends, before relaxing and in one cell of its face, in S₂, Pb at 0.9 Å, Bi₂S at 1.7 Å, S at 2.9 Å", "NbFeSb ends, before relaxing and in one cell of its face, in NbFeSb, NbFeSb at 2.1 Å"], "other_endings": [], "bonding": "shortest distance across 2.21 Å (Fe–S, the film's atom first); contacts within 1.17 times their covalent radii and 0.7 Å of both atoms' shortest: Fe–S 4.2 per nm² at 2.21–2.22 Å, Nb–S 8.3 per nm² at 2.54–2.57 Å, Fe–Bi 2.1 per nm² at 2.77 Å, Sb–Bi 4.2 per nm² at 3.31 Å", "structure": {"cell_A": [[4.082, 0.0, 0.0], [0.0, 11.753, 0.0], [0.0, 0.0, 64.8]], "symbols": "S S Pb Bi Bi S S S S Bi Bi Pb S S S S Pb Bi Bi S S S S Bi Bi Pb S S S S Pb Bi Bi S S S S Bi Bi Pb S S S S Pb Bi Bi S S S S Bi Bi Pb S S Nb Fe Sb Nb Fe Sb Nb Fe Sb Nb Fe Sb Nb Fe Sb Nb Fe Sb Nb Fe Sb Nb Fe Sb Nb Fe Sb Nb Fe Sb Nb Fe Sb Nb Fe Sb Nb Fe Sb Nb Fe Sb Nb Fe Sb Nb Fe Sb Nb Fe Sb Nb Fe Sb Nb Fe Sb Nb Fe Sb Nb Fe Sb Nb Fe Sb", "substrate_atoms": 56, "positions_from_the_learned_potential_A": [[1.02, 11.45, 6.75], [3.06, 3.12, 7.0], [1.02, 8.9, 7.95], [3.06, 0.8, 8.15], [1.03, 4.33, 8.51], [3.06, 6.43, 8.46], [3.06, 9.72, 9.71], [1.02, 1.96, 10.08], [1.02, 5.21, 11.22], [3.06, 6.98, 11.12], [1.02, 10.94, 11.54], [3.06, 2.91, 12.09], [1.02, 8.67, 12.78], [3.06, 0.21, 12.97], [3.06, 6.08, 14.04], [1.02, 2.8, 14.23], [3.06, 8.79, 14.92], [1.02, 5.08, 15.56], [3.06, 1.2, 15.72], [1.02, 11.13, 15.81], [1.02, 7.81, 16.96], [3.06, 3.94, 17.32], [3.06, 0.63, 18.46], [1.02, 10.55, 18.55], [3.06, 6.67, 18.72], [1.02, 2.96, 19.35], [3.06, 8.95, 20.04], [1.02, 5.67, 20.23], [1.02, 11.55, 21.3], [3.06, 3.08, 21.49], [1.02, 8.84, 22.19], [3.06, 0.79, 22.82], [1.02, 4.68, 22.98], [3.06, 6.5, 23.07], [3.06, 9.82, 24.22], [1.02, 1.93, 24.58], [1.02, 5.25, 25.73], [3.06, 7.08, 25.81], [1.02, 10.96, 25.98], [3.06, 2.91, 26.61], [1.02, 8.67, 27.31], [3.06, 0.21, 27.5], [3.06, 6.08, 28.56], [1.02, 2.8, 28.76], [3.06, 8.79, 29.45], [1.01, 5.13, 30.1], [3.04, 1.17, 30.14], [1.02, 11.09, 30.29], [1.23, 7.81, 31.6], [3.02, 4.09, 31.82], [3.01, 0.49, 32.9], [1.07, 10.16, 32.81], [2.71, 6.02, 33.87], [0.97, 2.38, 33.44], [2.95, 9.42, 35.08], [2.97, 3.67, 35.19], [0.92, 3.73, 57.77], [2.96, 5.13, 57.69], [0.91, 6.71, 58.05], [2.96, 6.62, 55.82], [0.92, 8.12, 55.76], [2.96, 3.69, 55.69], [0.92, 3.68, 53.6], [2.96, 5.14, 53.59], [0.92, 6.64, 53.66], [2.96, 6.61, 51.51], [0.92, 8.07, 51.51], [2.96, 9.56, 51.51], [0.92, 3.67, 49.39], [2.96, 5.13, 49.39], [0.92, 6.63, 49.39], [2.96, 6.61, 47.27], [0.92, 8.07, 47.27], [2.96, 3.69, 47.27], [0.92, 3.67, 45.15], [2.96, 5.13, 45.15], [0.92, 6.63, 45.15], [2.96, 6.61, 43.03], [0.92, 8.07, 43.03], [2.96, 3.69, 43.03], [0.92, 3.67, 40.94], [2.96, 5.13, 40.95], [0.92, 6.63, 40.91], [2.96, 6.63, 38.79], [0.92, 8.1, 38.8], [2.96, 3.7, 38.86], [0.92, 3.65, 36.74], [2.96, 5.15, 36.81], [0.91, 6.66, 36.62], [0.92, 9.61, 57.77], [2.96, 11.01, 57.69], [0.91, 0.83, 58.05], [2.96, 0.74, 55.82], [0.92, 2.24, 55.76], [2.96, 9.57, 55.69], [0.92, 9.56, 53.6], [2.96, 11.02, 53.59], [0.92, 0.76, 53.66], [2.96, 0.73, 51.51], [0.92, 2.19, 51.51], [2.96, 3.69, 51.51], [0.92, 9.55, 49.39], [2.96, 11.01, 49.39], [0.92, 0.75, 49.39], [2.96, 0.73, 47.27], [0.92, 2.19, 47.27], [2.96, 9.56, 47.27], [0.92, 9.55, 45.15], [2.96, 11.01, 45.15], [0.92, 0.75, 45.15], [2.96, 0.73, 43.03], [0.92, 2.19, 43.03], [2.96, 9.56, 43.03], [0.92, 9.56, 40.92], [2.96, 11.01, 40.93], [0.92, 0.76, 40.88], [2.96, 0.74, 38.72], [0.92, 2.22, 38.76], [2.96, 9.58, 38.82], [0.92, 9.52, 36.66], [2.96, 10.95, 36.75], [0.92, 0.74, 36.55]], "relaxed_positions_A": [[1.02, 11.45, 6.75], [3.06, 3.12, 7.0], [1.02, 8.9, 7.95], [3.06, 0.8, 8.15], [1.03, 4.33, 8.51], [3.06, 6.43, 8.46], [3.06, 9.72, 9.71], [1.02, 1.96, 10.08], [1.02, 5.21, 11.22], [3.06, 6.98, 11.12], [1.02, 10.94, 11.54], [3.06, 2.91, 12.09], [1.02, 8.67, 12.78], [3.06, 0.21, 12.97], [3.06, 6.08, 14.04], [1.02, 2.8, 14.23], [3.06, 8.79, 14.92], [1.02, 5.08, 15.56], [3.06, 1.2, 15.72], [1.02, 11.13, 15.81], [1.02, 7.81, 16.96], [3.06, 3.94, 17.32], [3.06, 0.63, 18.46], [1.02, 10.55, 18.55], [3.06, 6.67, 18.72], [1.02, 2.96, 19.35], [3.06, 8.95, 20.04], [1.02, 5.67, 20.23], [1.02, 11.55, 21.3], [3.06, 3.08, 21.49], [1.02, 8.84, 22.19], [3.06, 0.79, 22.82], [1.02, 4.68, 22.98], [3.06, 6.5, 23.07], [3.06, 9.82, 24.22], [1.02, 1.93, 24.58], [1.02, 5.25, 25.73], [3.06, 7.08, 25.81], [1.02, 10.96, 25.98], [3.06, 2.91, 26.61], [1.02, 8.67, 27.31], [3.06, 0.21, 27.5], [3.06, 6.08, 28.56], [1.02, 2.8, 28.76], [3.06, 8.79, 29.45], [1.02, 5.1, 30.1], [3.05, 1.24, 30.21], [1.01, 11.11, 30.32], [1.04, 7.87, 31.5], [3.05, 3.8, 31.66], [3.03, 0.53, 32.98], [1.02, 10.15, 32.78], [2.99, 6.07, 34.27], [0.99, 2.48, 33.4], [2.99, 9.52, 35.25], [3.0, 3.65, 35.33], [0.94, 3.84, 57.92], [2.99, 5.24, 57.84], [0.94, 6.82, 58.21], [2.99, 6.73, 55.97], [0.94, 8.23, 55.91], [2.99, 3.8, 55.84], [0.95, 3.79, 53.75], [2.99, 5.25, 53.75], [0.94, 6.75, 53.81], [2.99, 6.72, 51.66], [0.95, 8.18, 51.66], [2.99, 9.68, 51.66], [0.95, 3.78, 49.54], [2.99, 5.24, 49.54], [0.95, 6.74, 49.54], [2.99, 6.72, 47.42], [0.95, 8.18, 47.42], [2.99, 3.8, 47.42], [0.95, 3.78, 45.3], [2.99, 5.24, 45.3], [0.95, 6.74, 45.3], [2.99, 6.72, 43.18], [0.95, 8.18, 43.18], [2.99, 3.8, 43.18], [0.95, 3.79, 41.09], [2.99, 5.24, 41.08], [0.95, 6.74, 41.06], [2.99, 6.72, 38.95], [0.95, 8.19, 38.94], [2.99, 3.79, 39.01], [0.96, 3.67, 36.88], [2.99, 5.2, 36.9], [0.95, 6.72, 36.79], [0.94, 9.72, 57.92], [2.99, 11.12, 57.84], [0.94, 0.94, 58.21], [2.99, 0.86, 55.97], [0.94, 2.35, 55.91], [2.99, 9.68, 55.84], [0.95, 9.67, 53.75], [2.99, 11.13, 53.75], [0.94, 0.87, 53.81], [2.99, 0.84, 51.66], [0.95, 2.3, 51.66], [2.99, 3.8, 51.66], [0.95, 9.66, 49.54], [2.99, 11.12, 49.54], [0.95, 0.86, 49.54], [2.99, 0.84, 47.42], [0.95, 2.3, 47.42], [2.99, 9.68, 47.42], [0.95, 9.66, 45.3], [2.99, 11.12, 45.3], [0.95, 0.86, 45.3], [2.99, 0.84, 43.18], [0.95, 2.3, 43.18], [2.99, 9.68, 43.18], [0.95, 9.67, 41.07], [2.99, 11.12, 41.06], [0.95, 0.87, 41.04], [2.99, 0.83, 38.89], [0.95, 2.32, 38.89], [2.99, 9.68, 38.96], [0.95, 9.51, 36.76], [2.99, 11.04, 36.87], [0.95, 0.77, 36.75]], "largest_force_eV_per_A": 0.041}, "notes_on_the_results": {"warnings": ["The slab of NbFeSb carries a field, by which its levels are put 0.16 eV lower at the interface than in its middle. The values are less sure for that.", "Alone, the slab of NbFeSb has states deep in its gap, as a face that isn't fully reconstructed does. Its bare levels, the dipole and the work may therefore be far from a real surface's, and so may the line-up where the crystals hardly bond.", "The joined cell has next to no gap in r²SCAN, so the offsets depend on how the states there are filled.", "The joined cell has rearranged, moving an atom of S in PbBi₂S₄ by 3.0 Å, and another search could end elsewhere.", "The crystals have begun to react or mix, and the values include that. These atoms have lost at least half of their shortest bonds to their own crystal, and are bonded to the other: 1 Bi of PbBi₂S₄ (from S to Fe).", "The comparison with measurements had no search of the whole zone, and took every spin–orbit shift from r²SCAN, so it doesn't test how the edges of PbBi₂S₄ are found here."]}, "run_times": ["structure search with the learned potential PET-MAD and D3 (122 atoms): 321 s on 16 vCPUs (AMD EPYC).", "r²SCAN+rVV10 potentials and edges of a bulk crystal in our DFT code, 2 runs (3 to 28 atoms): 3 to 18 s each on 16 vCPUs (AMD EPYC, Intel Xeon).", "HSE06 band edges of a bulk crystal in our DFT code (28 atoms): 17 s on 60 vCPUs (AMD EPYC).", "HSE06 band edges of a bulk crystal in our DFT code (3 atoms): 11 s on 16 vCPUs (AMD EPYC).", "r²SCAN+rVV10 relaxation of a slab in our DFT code, 3 runs (56 to 122 atoms): 135 to 1,070 s each on 16 vCPUs (Intel Xeon).", "r²SCAN+rVV10 single point of a slab in our DFT code, 3 runs (56 to 122 atoms): 29 to 289 s each on 16 vCPUs (AMD EPYC, Intel Xeon).", "HSE06 band edges of PbBi₂S₄, at listed points and over the zone, in our DFT code (28 atoms): 31 s on 16 vCPUs (AMD EPYC).", "HSE06 band edges of PbBi₂S₄ over the zone, without and with spin–orbit coupling, each started from r²SCAN, in our DFT code (28 atoms): 359 s on 16 vCPUs (Intel Xeon).", "HSE06 band edges of NbFeSb, at listed points and over the zone, in our DFT code (3 atoms): 15 s on 16 vCPUs (AMD EPYC)."]}